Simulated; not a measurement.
{"series": "Reactions with SiH3N(CH3)2 in the gas: exchange of ligands, by its Si–N(CH3)2, at a precursor's Me-amd", "what_changes": "the precursor, which may be a fragment of one or the product of its earlier exchanges, and may never have been made", "about": "These values are gathered from the members' own records, and the series may have further members that aren't given here. A pair of members is compared in the methods that have both. The methods disagree on it if two put it in opposite orders, each by more than any stated margin, and it's otherwise too close to tell if one is within that margin. Signs are counted likewise. A percentage is null where the mean size is within the margin. Agreement between methods doesn't show that they're right.", "quantities": [{"quantity": "the reaction's enthalpy at 298 K, in kJ/mol", "methods_and_checks": ["Single points in def2-TZVPD in PySCF, on ωB97X-D3(BJ) structures (or in a few cases ωB97X-V's) that the learned potential OrbMol-v2 proposed, with harmonic thermal terms. Each is one reaction of free molecules in the gas, which was listed by rule, and the pair may react faster in another way. Against measurements on small molecules, ωB97M-V missed three of our five marks. Its reaction enthalpies are off by 7 kJ/mol on average (8%) in 27 cases with no transition metal, which passed, and by 20 (24%) in 14 with one, which missed. Its 16 rates of abstraction are off threefold on average, which passed. Its 12 other rates are off twentyfold, and their changes between like cases by 106%, which missed. The worst are its only two of transition metals: Ti(NMe2)4 with NH3 is ten million times too slow, for no known reason, and Fe(CO)4 with H2, which changes spin, 20,000 times too fast. Its 20 activation energies are off by 7 kJ/mol (42%), which missed. In that order CCSD(T), which lacks that Ti case, is off by 6%, 16%, elevenfold, eightfold and 21%. Four more cases have no calculated rate. Nearly all the rates are of silanes and germanes, and none is of Mo, W, Ru, Rh or Ir, nor of an exchange between centres, a silylation, an addition to an oxo or a transfer of O."], "members": [{"member": "Co(Me-amd)2 + SiH3N(CH3)2 → Co(N(CH3)2)(Me-amd) + SiH3N(C(CH3)(NCH3))(CH3) (Me-amd is N,N'-dimethylacetamidinate, C4H9N2) (Co(Me-amd)2 as a quartet) (Co(N(CH3)2)(Me-amd) as a quartet)", "note": "Its own record has doubts.", "ωB97M-V": 86.8, "PW6B95-D3(BJ)": 82.1, "PBE0-D3(BJ)": 80.4, "r²SCAN-D4": 68.8}, {"member": "Cu(Me-amd) + SiH3N(CH3)2 → Cu(N(CH3)2) + SiH3N(C(CH3)(NCH3))(CH3) (Me-amd is N,N'-dimethylacetamidinate, C4H9N2)", "note": "Its own record has doubts.", "ωB97M-V": 73.2, "PW6B95-D3(BJ)": 69.8, "PBE0-D3(BJ)": 67.3, "r²SCAN-D4": 60.3}, {"member": "Ir(Me-amd)(CO)2 + SiH3N(CH3)2 → Ir(N(CH3)2)(CO)2 + SiH3N(C(CH3)(NCH3))(CH3) (Me-amd is N,N'-dimethylacetamidinate, C4H9N2)", "note": "Its own record has doubts.", "ωB97M-V": 108.2, "PW6B95-D3(BJ)": 99.7, "PBE0-D3(BJ)": 100.4, "r²SCAN-D4": 91.8}, {"member": "Ni(Me-amd)2 + SiH3N(CH3)2 → Ni(N(CH3)2)(Me-amd) + SiH3N(C(CH3)(NCH3))(CH3) (Me-amd is N,N'-dimethylacetamidinate, C4H9N2) (Ni(N(CH3)2)(Me-amd) as a triplet)", "note": "Its own record has doubts.", "ωB97M-V": 78.8, "PW6B95-D3(BJ)": 74.7, "PBE0-D3(BJ)": 67.2, "r²SCAN-D4": 75.8}, {"member": "Rh(Me-amd)(CO)2 + SiH3N(CH3)2 → Rh(N(CH3)2)(CO)2 + SiH3N(C(CH3)(NCH3))(CH3) (Me-amd is N,N'-dimethylacetamidinate, C4H9N2)", "ωB97M-V": 116.9, "PW6B95-D3(BJ)": 106.4, "PBE0-D3(BJ)": 106.0, "r²SCAN-D4": 100.3}, {"member": "Ru(Me-amd)2(CO)2 + SiH3N(CH3)2 → Ru(N(CH3)2)(Me-amd)(CO)2 + SiH3N(C(CH3)(NCH3))(CH3) (Me-amd is N,N'-dimethylacetamidinate, C4H9N2)", "ωB97M-V": 115.6, "PW6B95-D3(BJ)": 106.3, "PBE0-D3(BJ)": 106.1, "r²SCAN-D4": 95.3}, {"member": "Sc(Me-amd)Cp2 + SiH3N(CH3)2 → Sc(N(CH3)2)Cp2 + SiH3N(C(CH3)(NCH3))(CH3) (Me-amd is N,N'-dimethylacetamidinate, C4H9N2) (Cp is cyclopentadienyl, C5H5)", "ωB97M-V": 112.1, "PW6B95-D3(BJ)": 106.8, "PBE0-D3(BJ)": 110.2, "r²SCAN-D4": 109.1}], "agreement": {"margin": 4.0, "all methods": {"on_each_member's_sign": {"agree": 7, "disagree": 0}, "on_each_pair's_order": {"agree": 14, "disagree": 2, "too_close_to_tell": 5}}, "PW6B95-D3(BJ) against ωB97M-V": {"on_each_member's_sign": {"agree": 7, "disagree": 0}, "on_each_pair's_order": {"agree": 17, "disagree": 0, "too_close_to_tell": 4}, "mean_difference": -6.54, "mean_absolute_difference_as_percent_of_the_mean_size": 6.6, "mean_absolute_difference_in_changes_between_members_as_percent_of_their_mean_size": 15.4}, "PBE0-D3(BJ) against ωB97M-V": {"on_each_member's_sign": {"agree": 7, "disagree": 0}, "on_each_pair's_order": {"agree": 16, "disagree": 1, "too_close_to_tell": 4}, "mean_difference": -7.71, "mean_absolute_difference_as_percent_of_the_mean_size": 7.8, "mean_absolute_difference_in_changes_between_members_as_percent_of_their_mean_size": 18.3}, "r²SCAN-D4 against ωB97M-V": {"on_each_member's_sign": {"agree": 7, "disagree": 0}, "on_each_pair's_order": {"agree": 15, "disagree": 2, "too_close_to_tell": 4}, "mean_difference": -12.9, "mean_absolute_difference_as_percent_of_the_mean_size": 13.0, "mean_absolute_difference_in_changes_between_members_as_percent_of_their_mean_size": 37.2}}}, {"quantity": "the enthalpy of the fastest path's highest saddle over the free reactants at 298 K, in kJ/mol", "methods_and_checks": ["Single points in def2-TZVPD in PySCF, on ωB97X-D3(BJ) structures (or in a few cases ωB97X-V's) that the learned potential OrbMol-v2 proposed, with harmonic thermal terms. Each is one reaction of free molecules in the gas, which was listed by rule, and the pair may react faster in another way. Against measurements on small molecules, ωB97M-V missed three of our five marks. Its reaction enthalpies are off by 7 kJ/mol on average (8%) in 27 cases with no transition metal, which passed, and by 20 (24%) in 14 with one, which missed. Its 16 rates of abstraction are off threefold on average, which passed. Its 12 other rates are off twentyfold, and their changes between like cases by 106%, which missed. The worst are its only two of transition metals: Ti(NMe2)4 with NH3 is ten million times too slow, for no known reason, and Fe(CO)4 with H2, which changes spin, 20,000 times too fast. Its 20 activation energies are off by 7 kJ/mol (42%), which missed. In that order CCSD(T), which lacks that Ti case, is off by 6%, 16%, elevenfold, eightfold and 21%. Four more cases have no calculated rate. Nearly all the rates are of silanes and germanes, and none is of Mo, W, Ru, Rh or Ir, nor of an exchange between centres, a silylation, an addition to an oxo or a transfer of O."], "members": [{"member": "Co(Me-amd)2 + SiH3N(CH3)2 → Co(N(CH3)2)(Me-amd) + SiH3N(C(CH3)(NCH3))(CH3) (Me-amd is N,N'-dimethylacetamidinate, C4H9N2) (Co(Me-amd)2 as a quartet) (Co(N(CH3)2)(Me-amd) as a quartet)", "note": "Its own record has doubts.", "ωB97M-V": 8.5, "PW6B95-D3(BJ)": -2.3, "PBE0-D3(BJ)": -3.2, "r²SCAN-D4": -12.7}, {"member": "Cu(Me-amd) + SiH3N(CH3)2 → Cu(N(CH3)2) + SiH3N(C(CH3)(NCH3))(CH3) (Me-amd is N,N'-dimethylacetamidinate, C4H9N2)", "note": "Its own record has doubts.", "ωB97M-V": -78.3, "PW6B95-D3(BJ)": -77.6, "PBE0-D3(BJ)": -85.3, "r²SCAN-D4": -100.5}, {"member": "Ir(Me-amd)(CO)2 + SiH3N(CH3)2 → Ir(N(CH3)2)(CO)2 + SiH3N(C(CH3)(NCH3))(CH3) (Me-amd is N,N'-dimethylacetamidinate, C4H9N2)", "note": "Its own record has doubts.", "ωB97M-V": 60.1, "PW6B95-D3(BJ)": 67.7, "PBE0-D3(BJ)": 68.9, "r²SCAN-D4": 63.9}, {"member": "Ni(Me-amd)2 + SiH3N(CH3)2 → Ni(N(CH3)2)(Me-amd) + SiH3N(C(CH3)(NCH3))(CH3) (Me-amd is N,N'-dimethylacetamidinate, C4H9N2) (Ni(N(CH3)2)(Me-amd) as a triplet)", "note": "Its own record has doubts.", "ωB97M-V": 1.0, "PW6B95-D3(BJ)": 9.0, "PBE0-D3(BJ)": 8.3, "r²SCAN-D4": 8.6}, {"member": "Rh(Me-amd)(CO)2 + SiH3N(CH3)2 → Rh(N(CH3)2)(CO)2 + SiH3N(C(CH3)(NCH3))(CH3) (Me-amd is N,N'-dimethylacetamidinate, C4H9N2)", "ωB97M-V": 12.0, "PW6B95-D3(BJ)": 20.3, "PBE0-D3(BJ)": 17.2, "r²SCAN-D4": 10.0}, {"member": "Sc(Me-amd)Cp2 + SiH3N(CH3)2 → Sc(N(CH3)2)Cp2 + SiH3N(C(CH3)(NCH3))(CH3) (Me-amd is N,N'-dimethylacetamidinate, C4H9N2) (Cp is cyclopentadienyl, C5H5)", "ωB97M-V": 59.0, "PW6B95-D3(BJ)": 50.0, "PBE0-D3(BJ)": 69.0, "r²SCAN-D4": 65.2}], "agreement": {"margin": 4.0, "all methods": {"on_each_member's_sign": {"agree": 4, "disagree": 1, "too_close_to_tell": 1}, "on_each_pair's_order": {"agree": 11, "disagree": 1, "too_close_to_tell": 3}}, "PW6B95-D3(BJ) against ωB97M-V": {"on_each_member's_sign": {"agree": 4, "disagree": 0, "too_close_to_tell": 2}, "on_each_pair's_order": {"agree": 12, "disagree": 1, "too_close_to_tell": 2}, "mean_difference": 0.8, "mean_absolute_difference_as_percent_of_the_mean_size": 20.3, "mean_absolute_difference_in_changes_between_members_as_percent_of_their_mean_size": 17.6}, "PBE0-D3(BJ) against ωB97M-V": {"on_each_member's_sign": {"agree": 4, "disagree": 0, "too_close_to_tell": 2}, "on_each_pair's_order": {"agree": 12, "disagree": 1, "too_close_to_tell": 2}, "mean_difference": 2.1, "mean_absolute_difference_as_percent_of_the_mean_size": 22.8, "mean_absolute_difference_in_changes_between_members_as_percent_of_their_mean_size": 18.2}, "r²SCAN-D4 against ωB97M-V": {"on_each_member's_sign": {"agree": 4, "disagree": 1, "too_close_to_tell": 1}, "on_each_pair's_order": {"agree": 11, "disagree": 1, "too_close_to_tell": 3}, "mean_difference": -4.63, "mean_absolute_difference_as_percent_of_the_mean_size": 28.8, "mean_absolute_difference_in_changes_between_members_as_percent_of_their_mean_size": 27.3}}}]}